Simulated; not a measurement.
{"property": "how strain changes a point defect's energies", "host": "monoclinic HfO2", "formula": "HfO2", "defect": "La on a site of Hf paired with Nb on a site of Hf", "symbol": "La_Hf–Nb_Hf", "method": "Plane-wave PAW DFT, in a supercell of 144 sites with one k-point away from Γ, Gaussian smearing of 0.01 eV and no symmetry, at 0 K and without vibrations, dispersion or spin–orbit coupling. Each charge starts from its own lowest site, structure and spin, which a search of many sites, rebonded shapes and random moves had found in r²SCAN and HSE06, without strain and with an older build. HSE06 relaxed the atoms to 0.005 eV/Å without strain, and to 0.01 at each strain of the series. DD-r²SCAN and r²SCAN each moved the atoms again, without strain. Each method has its own lattice and elastic constants, and its cutoff's middle is 510 eV in HSE06, 570 eV in DD-r²SCAN and 570 eV in r²SCAN. DD-r²SCAN is a dielectric-dependent global hybrid on r²SCAN, whose 22.0% of exact exchange is the inverse of r²SCAN's optical permittivity. Each relaxed cell was searched for lower electronic states, with an open shell's net spin held. A strained one starts from the unstrained structure and magnetic order, so another form may come lower under strain. Dipoles come from the stress less the perfect supercell's, averaged over the defect's own symmetry. Charged formation energies have Kumagai and Oba's correction, with r²SCAN's static permittivity and its slope in the strain. Their dipoles take the band edge's own slope, in place of the program's estimated offset.", "known_error": "Against measurements, and as a share of their mean size, HSE06 missed the volumes of 12 dopants in Si, Ge, GaAs and diamond by 20% on average, the pressure shifts of 16 levels in Si, Ge, GaAs and InP by 19%, and the traceless dipoles of 6 defects in Si and diamond by 26%, with every clear sign right. Most of those levels' shifts are largely the band's own. No other host was checked, and so no oxide or nitride.", "definitions": "Strain and stress are positive in tension. The conventional cell's a lies along x and its b in the plane of x and y, and tensors are listed as xx, yy, zz, yz, xz and xy. The elastic dipole is minus the formation energy's slope in the strain, with the atoms' chemical potentials fixed. The relaxation volume is that energy's slope in the pressure, where 1 Å³ is 6.24 meV/GPa. It's the crystal's change of volume at a fixed number of sites. An atom's listed neighbours are only its nearest, and may leave out bonds that are over about a tenth longer. A charged defect's values depend on where its electrons go, and have the Fermi level tied to the valence band's top unless they name the conduction band. Where a strain splits either edge, dipoles and slopes take its mean, while the series takes the highest valence state and the lowest conduction one. Under biaxial strain the crystal is a film on the named plane with a free face, and under uniaxial stress a bar along the named direction with free sides, both by linear elasticity. The values hold only for the printed form and its copies under the host's symmetry. Any form on an unlike site or along an unlike bond wasn't strained, though it can lie close in energy and have slopes of the other sign.", "notes": ["By the search it can also take the charge -2 and +2, at which it wasn't strained.", "All the methods share a supercell and k-point that needn't have the host's symmetry. Where an unpaired electron has nearly equal orbitals to choose from, that can pick one or turn the dipole.", "At a biaxial strain of -2% in HSE06, the charge -1 may have changed its form, as an atom moved 0.41 Å and its energy is 19 meV higher than the stresses account for."], "host_crystal": {"space_group": "P2_1/c", "a_b_c_Å": {"HSE06": [5.127, 5.174, 5.302], "DD-r²SCAN": [5.102, 5.164, 5.274], "r²SCAN": [5.113, 5.182, 5.295]}, "β_in_HSE06_degrees": 99.6, "volume_per_atom_Å3": {"HSE06": 11.56, "DD-r²SCAN": 11.42, "r²SCAN": 11.53}, "bulk_modulus_GPa": {"HSE06": 209, "DD-r²SCAN": 202, "r²SCAN": 195}, "elastic_constants_in_HSE06_GPa": {"C11": 358, "C12": 180, "C13": 107, "C15": 45, "C22": 421, "C23": 174, "C25": -9, "C33": 305, "C35": 2, "C44": 97, "C46": -11, "C55": 101, "C66": 141}, "band_gap_eV": {"HSE06": 5.72, "DD-r²SCAN": 6.59, "r²SCAN": 4.59}, "gap_under_pressure_meV_per_GPa": {"HSE06": 0.4, "DD-r²SCAN": 7.8, "r²SCAN": 5.4}, "dipole_to_add_per_unit_charge_for_the_conduction_band_in_HSE06_eV": [0.9, 1.7, -2.1, 0.0, -2.7, 0.0]}, "states": [{"charge": 1, "net_spin_μB": 1, "structure_in_HSE06": {"point_group_within_0.04_Å": "1", "in_words": "One La has 7 O at 2.30 to 2.42 Å, and lies 0.18 Å from a site of Hf, which in the perfect crystal has 7 neighbours at a mean 2.15 Å. One Nb has 7 O at 1.87 to 2.26 Å, and lies on a site of Hf, which in the perfect crystal has 7 neighbours at a mean 2.15 Å. The host's other largest moves are O by 0.52 Å. The largest moments, in μB, are 0.45 on O and 0.43 on O.", "nearest_atoms_Å": ["La -1.40 -1.39 0.19", "Nb 1.39 1.39 -0.20", "O -0.17 0.42 -0.50", "O 0.26 2.80 0.47", "O 2.03 -0.02 1.16", "O 2.92 2.41 -1.13", "O 0.70 1.99 -2.08", "O 2.50 2.39 1.43", "O 2.45 -0.20 -1.40", "O -2.31 -2.89 -1.31", "O 0.69 -2.37 0.64", "O -0.70 -0.60 2.29", "O -2.72 -2.94 1.48", "O -2.64 -0.17 -1.49", "O -3.14 -0.11 1.29", "O 2.57 -2.72 1.51"]}, "Bader_charges_and_volumes_in_HSE06": "La +2.21 e and 16.5 Å³; Nb +2.94 e and 8.9 Å³; the perfect host's Hf +2.77 e and 9.8 Å³; the perfect host's O -1.39 e and 12.5 Å³", "elastic_dipole_eV": {"HSE06": [10.2, 19.4, 17.4, 0.8, 2.5, 5.6], "DD-r²SCAN": [9.7, 20.5, 15.1, 0.8, 3.3, 5.6], "r²SCAN": [10.1, 20.1, 15.0, 0.6, 3.2, 5.4]}, "relaxation_volume_Å3": {"HSE06": 11.0, "DD-r²SCAN": 9.7, "r²SCAN": 10.3}, "relaxation_volume_with_the_Fermi_level_at_the_conduction_band_Å3": {"HSE06": 11.0, "DD-r²SCAN": 11.0, "r²SCAN": 11.2}, "slopes_of_the_formation_energy": {"meV_per_%_of_biaxial_strain": {"(0 0 1)": {"HSE06": -127, "DD-r²SCAN": -148, "r²SCAN": -149}}, "meV_per_%_of_strain_under_uniaxial_stress": {"[1 0 0]": {"HSE06": 7, "DD-r²SCAN": 13, "r²SCAN": 8}}}}, {"charge": 0, "net_spin_μB": 0, "structure_in_HSE06": {"point_group_within_0.1_Å": "1", "in_words": "One La has 7 O at 2.23 to 2.42 Å, and lies on a site of Hf, which in the perfect crystal has 7 neighbours at a mean 2.15 Å. One Nb has 7 O at 1.86 to 2.24 Å, and lies on a site of Hf, which in the perfect crystal has 7 neighbours at a mean 2.15 Å.", "nearest_atoms_Å": ["La -1.44 -1.37 0.20", "Nb 1.44 1.37 -0.20", "O -0.14 0.42 -0.50", "O 0.32 2.79 0.47", "O 2.96 2.40 -1.12", "O 2.07 -0.07 1.16", "O 0.75 1.98 -2.08", "O 2.54 2.35 1.43", "O 0.48 -2.41 0.61", "O 2.49 -0.21 -1.39", "O -2.27 -2.90 -1.32", "O -0.66 -0.59 2.30", "O -2.71 -2.95 1.50", "O -3.16 -0.09 1.31", "O -2.63 -0.15 -1.52"]}, "Bader_charges_and_volumes_in_HSE06": "La +2.19 e and 16.2 Å³; Nb +2.93 e and 8.9 Å³", "elastic_dipole_eV": {"HSE06": [15.0, 15.5, 13.1, -0.2, 2.8, 3.8], "DD-r²SCAN": [15.3, 16.6, 12.0, -0.3, 3.6, 4.0], "r²SCAN": [15.4, 16.6, 12.1, -0.2, 3.5, 3.7]}, "relaxation_volume_Å3": {"HSE06": 10.5, "DD-r²SCAN": 10.1, "r²SCAN": 10.6}, "slopes_of_the_formation_energy": {"meV_per_%_of_biaxial_strain": {"(0 0 1)": {"HSE06": -174, "DD-r²SCAN": -194, "r²SCAN": -193}}, "meV_per_%_of_strain_under_uniaxial_stress": {"[1 0 0]": {"HSE06": -60, "DD-r²SCAN": -59, "r²SCAN": -60}}}}, {"charge": -1, "net_spin_μB": 1, "structure_in_HSE06": {"point_group_within_0.04_Å": "1", "in_words": "One Nb has 7 O at 1.97 to 2.27 Å, and lies on a site of Hf, which in the perfect crystal has 7 neighbours at a mean 2.15 Å. One La has 7 O at 2.25 to 2.45 Å, and lies on a site of Hf, which in the perfect crystal has 7 neighbours at a mean 2.15 Å. The host's other largest moves are O by 0.35 Å. The largest moments, in μB, are 0.76 on Nb.", "nearest_atoms_Å": ["Nb -1.23 0.18 -1.12", "La 1.22 -0.18 1.12", "O -0.77 0.78 0.70", "O 0.44 -0.95 -1.00", "O -0.01 1.66 -1.81", "O -1.84 -1.31 -2.53", "O -2.30 1.19 -2.73", "O 0.07 -1.97 1.85", "O -2.94 1.30 -0.14", "O -2.30 -1.41 0.09", "O 2.07 1.34 2.64", "O 2.51 1.41 -0.18", "O 2.94 -1.46 0.01", "O 2.48 -1.39 2.84"]}, "Bader_charges_and_volumes_in_HSE06": "Nb +2.55 e and 10.2 Å³; La +2.18 e and 16.3 Å³", "elastic_dipole_eV": {"HSE06": [20.3, 17.0, 11.7, -1.1, 1.8, 2.3], "DD-r²SCAN": [21.6, 18.3, 12.3, -1.2, 2.4, 2.5], "r²SCAN": [20.9, 17.7, 11.9, -1.1, 2.2, 2.2]}, "relaxation_volume_Å3": {"HSE06": 11.9, "DD-r²SCAN": 12.6, "r²SCAN": 12.8}, "relaxation_volume_with_the_Fermi_level_at_the_conduction_band_Å3": {"HSE06": 11.9, "DD-r²SCAN": 11.4, "r²SCAN": 11.9}, "slopes_of_the_formation_energy": {"meV_per_%_of_biaxial_strain": {"(0 0 1)": {"HSE06": -259, "DD-r²SCAN": -274, "r²SCAN": -266}}, "meV_per_%_of_strain_under_uniaxial_stress": {"[1 0 0]": {"HSE06": -114, "DD-r²SCAN": -121, "r²SCAN": -117}}}}], "levels": [{"transition": "(+1/0)", "above_the_valence_band_eV": {"HSE06": 0.61, "DD-r²SCAN": 1.06, "r²SCAN": 0.02}, "growth_of_its_distance_from_the_valence_band_meV_per_GPa": {"HSE06": -3, "DD-r²SCAN": 2, "r²SCAN": 2}, "growth_of_its_distance_from_the_conduction_band_meV_per_GPa": {"HSE06": 3, "DD-r²SCAN": 5, "r²SCAN": 3}}, {"transition": "(0/-1)", "notes": ["These charges' lowest forms are different centres, on unlike sites, along unlike axes or with their parts exchanged. So this level and its shifts hold only if the defect can move from one to the other."], "above_the_valence_band_eV": {"HSE06": 4.0, "DD-r²SCAN": 4.4, "r²SCAN": 3.37}, "growth_of_its_distance_from_the_valence_band_meV_per_GPa": {"HSE06": 9, "DD-r²SCAN": 16, "r²SCAN": 13}, "growth_of_its_distance_from_the_conduction_band_meV_per_GPa": {"HSE06": -9, "DD-r²SCAN": -8, "r²SCAN": -8}}], "agreement_of_the_methods": "Each of the defect's volumes and slopes has 3 methods. Of the 14 that aren't close to zero, they agree on every sign, and their range is a median 8% of the largest size. They agree on the order of the charges' volumes.", "series_in_HSE06": {"hydrostatic_pressure": {"volume_change_%": [-1.5, 0.0, 1.5], "pressure_GPa": [3.05, 0.0, -3.16], "band_gap_eV": [5.732, 5.718, 5.723], "charge_+1": {"change_in_formation_energy_meV": [188, 0, -238], "the_same_at_the_conduction_band_meV": [202, 0, -233], "mean_distance_from_La_to_its_7_nearest_O_Å": [2.352, 2.366, 2.383], "mean_distance_from_Nb_to_its_4_nearest_O_Å": [1.979, 1.978, 1.975]}, "charge_0": {"change_in_formation_energy_meV": [190, 0, -214], "mean_distance_from_La_to_its_7_nearest_O_Å": [2.344, 2.353, 2.365], "mean_distance_from_Nb_to_its_4_nearest_O_Å": [1.983, 1.984, 1.984]}, "charge_-1": {"change_in_formation_energy_meV": [232, 0, -235], "mean_distance_from_Nb_to_its_5_nearest_O_Å": [2.061, 2.068, 2.077], "mean_distance_from_La_to_its_7_nearest_O_Å": [2.348, 2.357, 2.367]}, "(+1/0)_above_the_valence_band_eV": [0.616, 0.614, 0.638], "(0/-1)_between_different_centres_above_the_valence_band_eV": [4.045, 4.003, 3.983]}, "biaxial_strain_on_(0 0 1)": {"strain_%": [-2.0, -1.0, 0.0, 1.0, 2.0], "stress_GPa": [-8.91, -4.41, 0.0, 4.24, 8.28], "volume_change_per_unit_strain": 1.08, "band_gap_eV": [5.882, 5.782, 5.718, 5.67, 5.63], "rise_of_the_valence_top_beyond_its_mean_slope_meV": [-37, -8, 0, -7, -28], "charge_+1": {"change_in_formation_energy_meV": [191, 114, 0, -136, -292], "the_same_at_the_conduction_band_meV": [355, 178, 0, -185, -380], "mean_distance_from_La_to_its_7_nearest_O_Å": [2.352, 2.358, 2.366, 2.375, 2.385], "mean_distance_from_Nb_to_its_4_nearest_O_Å": [1.954, 1.967, 1.978, 1.988, 1.996]}, "charge_0": {"change_in_formation_energy_meV": [297, 168, 0, -177, -358], "mean_distance_from_La_to_its_7_nearest_O_Å": [2.34, 2.344, 2.353, 2.363, 2.374], "mean_distance_from_Nb_to_its_4_nearest_O_Å": [1.958, 1.972, 1.984, 1.995, 2.005]}, "charge_-1": {"change_in_formation_energy_meV": [511, 264, 0, -255, -500], "mean_distance_from_Nb_to_its_5_nearest_O_Å": [2.064, 2.063, 2.068, 2.073, 2.078], "mean_distance_from_La_to_its_7_nearest_O_Å": [2.344, 2.348, 2.357, 2.366, 2.376]}, "(+1/0)_above_the_valence_band_eV": [0.72, 0.668, 0.614, 0.574, 0.549], "(0/-1)_between_different_centres_above_the_valence_band_eV": [4.218, 4.099, 4.003, 3.925, 3.86]}, "uniaxial_stress_along_[1 0 0]": {"strain_%": [-1.0, 0.0, 1.0], "stress_GPa": [-2.48, 0.0, 2.59], "volume_change_per_unit_strain": 0.49, "band_gap_eV": [5.737, 5.718, 5.7], "charge_+1": {"change_in_formation_energy_meV": [-13, 0, 0], "the_same_at_the_conduction_band_meV": [6, 0, -18], "mean_distance_from_La_to_its_7_nearest_O_Å": [2.362, 2.366, 2.371], "mean_distance_from_Nb_to_its_4_nearest_O_Å": [1.976, 1.978, 1.98]}, "charge_0": {"change_in_formation_energy_meV": [55, 0, -64], "mean_distance_from_La_to_its_7_nearest_O_Å": [2.351, 2.353, 2.356], "mean_distance_from_Nb_to_its_4_nearest_O_Å": [1.981, 1.984, 1.987]}, "charge_-1": {"change_in_formation_energy_meV": [111, 0, -118], "mean_distance_from_Nb_to_its_5_nearest_O_Å": [2.067, 2.068, 2.069], "mean_distance_from_La_to_its_7_nearest_O_Å": [2.355, 2.357, 2.359]}, "(+1/0)_above_the_valence_band_eV": [0.682, 0.614, 0.55], "(0/-1)_between_different_centres_above_the_valence_band_eV": [4.059, 4.003, 3.949]}}, "run_times": ["HSE06 relaxation and search for lower states of the perfect supercell, in the DFT code (144 atoms): 42 s on one H200.", "HSE06 relaxation and search for lower states, in the DFT code, 3 runs (144 atoms): 43 to 53 s each on one H100.", "HSE06 relaxations and searches for lower states under strain of the perfect supercell, in the DFT code, 2 runs (144 atoms): 76 to 92 s each on one H200.", "HSE06 relaxations and searches for lower states under strain of the perfect supercell, in the DFT code (144 atoms): 138 s on one H100.", "HSE06 relaxations and searches for lower states under strain, in the DFT code, 3 runs (144 atoms): 285 to 383 s each on one H100.", "DD-r²SCAN relaxation and search for lower states of the perfect supercell, in the DFT code (144 atoms): 56 s on one H200.", "DD-r²SCAN relaxation and search for lower states, in the DFT code, 3 runs (144 atoms): 60 to 76 s each on one H100.", "r²SCAN relaxation and search for lower states of the perfect supercell, in the DFT code (144 atoms): 178 s on 16 vCPUs (AMD EPYC).", "r²SCAN relaxation and search for lower states, in the DFT code, 3 runs (144 atoms): 299 to 463 s each on 16 vCPUs (AMD EPYC 9755)."]}